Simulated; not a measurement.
{"property": "segregation of a dopant, solute or vacancy to a planar fault", "host": "GaSb", "host_structure": "zinc-blende", "fault": "antiphase boundary on (1 1 0)", "guest": "S on a site of Sb, at a charge of +1", "series": ["Guests on sites of Sb at the antiphase boundary on (1 1 0) in zinc-blende GaSb"], "definition": "A segregation energy is that of the cell with the guest at a site, less that with it at the reference, 7.6 Å from the fault's middle. A negative one means that the fault binds the guest. The two elements change places across the boundary, so that as built like atoms bond, as many of each. The cell has a uniform background of opposite charge, and no free carriers. The record is for this charge alone, which needn't be the stable one.", "method": "r²SCAN in VASP 6.6.1, with plane waves and PAW, in a fixed periodic cell of 128 sites, in which the faults lie 17 Å apart and the guest 10.6 Å from its images. The learned potential PET-MAD, which knows no charge, relaxed 16 starts, with the guest or its neighbours pushed off each site. r²SCAN relaxed every atom, from each ideal site and from a form off it, shaken and without symmetry. It took the PAW files Sb_GW, Ga and S, and our own optimiser moved the atoms. Any Bader charges are critic2's, on VASP's grid, and any moments are within the PAW spheres. The plane waves had a cutoff of 350 eV, with Gaussian smearing of 0.01 eV, and energies are taken to zero width. The k-mesh was 2×2×1, shifted off Γ. Each final structure was run with and without spin, unless it had closed shells and a gap of over 0.4 eV, and the lower state kept. HSE06 and PBEsol repeated the main sites as single points on r²SCAN's structures, at 350 and 350 eV. The structures were scaled by 0.999 for PBEsol, which brings the pure host to that functional's own volume. HSE06 began from r²SCAN's spin, at the one k-point (¼, ¼, ¼) and with a coarser grid for the orbitals, and its energies add r²SCAN's change from those to its own mesh and grid. There is no spin–orbit coupling, and no vibration or temperature. Neighbours are listed out to 3.24 Å, or to 1.22 times the nearest one's distance if that is more. The clean fault's and the perfect crystal's values are from smaller cells, with their own meshes and cutoffs. VASP's warning BRMIX is harmless where it comes from starting a charged cell with neutral atoms' densities.", "known_errors": "No segregation energy has been checked against a measurement. Wider or longer cells moved ten guests' energies by 0.003 eV (3%) on average, and at most by 0.019. A search with about three times the starts, and harder shakes, changed one of 32 cases drawn at random by over 0.01 eV: an interstitial H, by 0.08. None of those guests had a lone pair. Any checks and tests that are quoted were made in another program, our DFT code, on like cells. On 33 cases in semiconductors, the two programs' segregation energies differed on average by 0.005 eV (2%) in r²SCAN and 0.004 (2%) in HSE06, and at most by 0.04 of 1.5 eV.", "segregation_energy_on_the_site_nearest_the_fault's_middle_eV": {"r2SCAN": 0.358, "HSE06": 0.364, "PBEsol": 0.326}, "agreement": "The methods agree on the sign. They span 0.038, or 11% of their mean size.", "lowest_site_near_the_fault": {"height_ang": -3.25, "segregation_energy_eV": {"r2SCAN": -0.039, "HSE06": -0.044, "PBEsol": -0.039}}, "sites": [{"height_ang": -1.17, "segregation_energy_eV": {"r2SCAN": 0.358, "HSE06": 0.364, "PBEsol": 0.326}, "r2SCAN": {"without_the_guest": {"neighbours_ang": "3 Ga at 2.671, 1 Sb at 2.836"}, "neighbours_ang": "1 Ga at 2.550, 2 Ga at 2.583, 1 Sb at 2.650", "move_off_the_site_ang": 0.08, "bader_charge_e": -0.8, "gap_on_a_mesh_that_misses_the_band_edges_eV": 0.58}}, {"height_ang": -3.25, "segregation_energy_eV": {"r2SCAN": -0.039, "HSE06": -0.044, "PBEsol": -0.039}, "r2SCAN": {"without_the_guest": {"neighbours_ang": "3 Ga at 2.652, 1 Ga at 2.670"}, "neighbours_ang": "1 Ga at 2.522, 2 Ga at 2.534, 1 Ga at 2.575", "move_off_the_site_ang": 0.02, "bader_charge_e": -0.9, "gap_on_a_mesh_that_misses_the_band_edges_eV": 0.8}}, {"height_ang": -5.43, "segregation_energy_eV": {"r2SCAN": 0.006}, "r2SCAN": {"without_the_guest": {"neighbours_ang": "4 Ga at 2.656"}, "neighbours_ang": "2 Ga at 2.536, 2 Ga at 2.551", "move_off_the_site_ang": 0.02, "bader_charge_e": -0.9, "gap_on_a_mesh_that_misses_the_band_edges_eV": 0.85}}, {"height_ang": -7.6, "role": "the reference", "stands_at_eV": 0.0, "r2SCAN": {"without_the_guest": {"neighbours_ang": "4 Ga at 2.655"}, "neighbours_ang": "1 Ga at 2.534, 1 Ga at 2.542, 2 Ga at 2.548", "move_off_the_site_ang": 0.01, "bader_charge_e": -0.9, "gap_on_a_mesh_that_misses_the_band_edges_eV": 0.87}}], "clean_fault_r2SCAN": {"energy_mJ_per_m2": 201, "expansion_along_the_normal_ang": 0.016, "volume_for_each_site_ang3": 28.86}, "perfect_crystal_r2SCAN": {"space_group": "F-43m (216)", "unstrained_cell_to_which_the_indices_refer": {"a_ang": 6.133, "b_ang": 6.133, "c_ang": 6.133, "alpha": 90.0, "beta": 90.0, "gamma": 90.0}, "bulk_modulus_at_fixed_shape_and_sites_GPa": 54, "unstrained_gap_on_its_own_denser_mesh_eV": 0.44}, "structures_r2SCAN": {"about": "The atoms are those nearest the guest, in Å from it, with z along the fault's normal.", "cell_ang": [[8.673, -6.133, 0.0], [8.673, 6.133, 0.0], [0.0, 0.0, 34.724]], "at_a_height_of_-1.17_ang": ["S 0.000 0.000 0.000", "Ga 0.000 1.501 -2.061", "Ga 2.062 -1.545 0.148", "Ga -2.065 -1.545 0.148", "Sb -0.002 1.483 2.197", "Ga 2.091 -2.984 2.135", "Ga -2.098 -2.983 2.135", "Sb 2.134 -2.989 -2.107", "Sb -2.137 -2.989 -2.107", "Sb -0.001 -0.009 -4.248", "Sb -2.158 3.070 -2.085", "Sb 2.157 3.071 -2.085", "Sb 4.294 -0.038 -0.038", "Sb -4.298 -0.039 -0.038", "Ga 2.181 3.084 2.079", "Ga -2.186 3.084 2.077", "Ga -0.003 -0.122 4.374"], "at_the_reference": ["S 0.000 0.000 0.000", "Ga -0.002 1.464 -2.069", "Ga 0.000 1.462 2.080", "Ga -2.083 -1.465 0.005", "Ga 2.084 -1.467 0.004", "Sb -2.127 -3.024 -2.153", "Sb -0.001 -0.018 -4.279", "Sb 2.126 -3.024 -2.155", "Sb -2.127 -3.025 2.163", "Sb 2.126 -3.025 2.164", "Sb 2.158 3.036 -2.125", "Sb -2.160 3.036 -2.125", "Sb 2.160 3.035 2.135", "Sb -2.160 3.035 2.135", "Sb 0.000 -0.001 4.298", "Sb 4.302 0.029 0.001", "Sb -4.303 0.028 0.001"]}, "run_times": ["r²SCAN relaxation of the perfect crystal, in VASP (2 atoms): 129 s on 16 vCPUs (AMD EPYC).", "a search of a boundary's structures on the learned potential PET-MAD (32 atoms): 47 s on 16 vCPUs (AMD EPYC).", "r²SCAN relaxation of a fault, with single points of it and of the perfect crystal, in VASP (32 atoms): 2,581 s on 32 vCPUs (AMD EPYC).", "a search of a guest's sites and forms on the learned potential PET-MAD (128 atoms): 42 s on 16 vCPUs (Intel Xeon).", "r²SCAN runs of the wide cell without a guest, in VASP, 2 runs (128 atoms): 633 to 2,312 s each on 32 vCPUs (AMD EPYC, Intel Xeon).", "r²SCAN relaxation and single point of a guest at one site, in VASP, 8 runs (128 atoms): 1,317 to 3,220 s each on 32 vCPUs (AMD EPYC, Intel Xeon).", "HSE06 single points on r²SCAN's structures, in VASP, 3 runs (128 atoms): 986 to 1,322 s each on 32 vCPUs (AMD EPYC, Intel Xeon).", "PBEsol search for the perfect crystal's volume, in VASP (2 atoms): 32 s on 16 vCPUs (AMD EPYC).", "PBEsol single points on r²SCAN's structures, in VASP, 3 runs (128 atoms): 196 to 281 s each on 32 vCPUs (AMD EPYC)."]}